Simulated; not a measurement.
{"formula": "SrSc2Pd9", "space_group": "R-3m", "property": "orbital make-up of the electronic states", "method": {"name": "r²SCAN, with Löwdin's projections of the states", "program": "our DFT code", "known_error": "In our tests on 61 crystals, our DFT code and VASP agreed within 0.05 eV on a centre and 1 point on a share nine times in ten, but another choice of orbitals often changes a share by 10 to 60% of itself, and typically moves a centre by 0.1 eV, or by 0.3 for an early metal's d and 0.7 for a metal's p."}, "notes": ["Our DFT code projects the states on free atoms' orbitals, made orthogonal by Löwdin's method, and our own script averages over energy, so counts and shares are approximate.", "A shell's centre is the mean energy of the middle 80% of its filled states, over all its element's atoms, and its marks are the means around their 10% and 90% points. Its count includes its share of the bonds, so a formally empty shell has one too.", "Energies are from the Fermi level, and states are counted down to −12 eV, or −17 for Sc 3d. A shell may have gaps between its marks, so its centre is a mean and needn't be a level. Weight in a distant band can pull a mark far out, and the centre too.", "Densities of states are of both spins, and are converged to about 5%, except beside narrow peaks and in dips. Those at the Fermi level are averaged over about 0.1 eV, so beside a steep edge they take in its tail.", "The rest of the states lies in shells that aren't named, such as most elements' outer s, or in no orbital, as between the atoms. Most metals' empty p shells aren't projected on, so their neighbours' counts and shares take in part of that weight.", "The empty d shell of Sr is projected on for the shares, and not for the counts.", "The d shells of Sr and Sc are wide enough to take in part of the neighbours' states, so their weight in the filled states and at the Fermi level can be too high."], "structure": {"cell": {"a": 5.313, "c": 26.209}, "sites": [["Sr", "3a", 0, 0, 0], ["Sc", "6c", 0, 0, 0.1423], ["Pd", "3b", 0, 0, 0.5], ["Pd", "6c", 0, 0, 0.3335], ["Pd", "18h", 0.164, 0.836, 0.2455]], "relaxed_in": "r²SCAN", "starting_structure": "a guess, made by putting other elements into a known structure and scaling its cell"}, "values": {"filled_shells": {"Sc 3d": {"electrons_per_atom": 1.6, "centre_eV": -2.51, "lower_mark_eV": -4.5, "upper_mark_eV": -0.6}, "Pd 4d": {"electrons_per_atom": 9.4, "centre_eV": -2.83, "lower_mark_eV": -4.6, "upper_mark_eV": -1.0}}, "states_at_the_fermi_level_per_eV_per_atom": 0.76, "mean_states_per_eV_per_atom_in_ranges_from_the_fermi_level": {"−1.5 to 0 eV": 1.09, "−0.3 to 0 eV": 0.77, "0 to 0.3 eV": 0.61, "0 to 1.5 eV": 0.76}, "shares_at_the_fermi_level_percent": {"Pd 4d": 68, "Sc 3d": 11, "Sr 4d": 3, "the rest": 18}, "states_at_the_fermi_level_per_eV_per_atom_of_its_element": {"Sr 4d": 0.29, "Sc 3d": 0.5, "Pd 4d": 0.69}}, "ground_state": {"method": "r²SCAN", "program": "our DFT code", "energy_above_hull_meV_per_atom": 178, "magnetic_order": "none"}, "notes_on_the_results": {"notes": ["Within 1.5 eV of the Fermi level the density of states, per eV and atom and averaged over about 0.1 eV, is highest (1.95) at −1.25 eV. Within 1.5 eV of the Fermi level it is lowest (0.40) at +0.40 eV."]}, "run_times": {"this_property": ["Our DFT code, r²SCAN single point with density of states, 2 runs (12 atoms, 8×8×8 k-mesh, 15×15×15 k-mesh for the density of states): 30 to 73 s each on 16 vCPUs.", "Of these, the runs added for the analysis of the shells (methods run: r²SCAN) used 8.0 vCPU-minutes.", "Of these, the runs added for the analysis of the Fermi level (methods run: r²SCAN) used 19 vCPU-minutes.", "A calculation may also rest on runs that weren't added for it."]}}